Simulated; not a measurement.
{"property": "capture of carriers at a defect's level", "host": "crystalline InGaZnO₄, with Ga and Zn ordered in rows", "formula": "InGaZnO4", "space_group": "P2/m", "defect": "N on a site of O next to an interstitial H", "symbol": "N_O–H_i", "level": "(+2/+1)", "method": "Every value is calculated by DFT, and not measured, in a plane-wave PAW program. The cell has 168 sites, on r²SCAN's lattice. Each charge's start came from a search of many sites, shapes and spins in r²SCAN and HSE06, on an earlier build. HSE06 relaxed those starts. To find two states that a downhill path joins, one charge's structure is then given the other charge and relaxed. There is no spin–orbit coupling, dispersion term, vibrational entropy or narrowing of the gap by vibrations.", "no_result_in_HSE06": "When the lowest N_O–H_i(+2) was given an electron, a carrier stayed spread over the cell as it relaxed. When the lowest N_O–H_i(+1) was given a hole, it relaxed to a state 1.09 eV above the lowest N_O–H_i(+2). No two localised states with their level in the gap were obtained. So it has no curves, which doesn't show that the real defect lacks this level.", "run_times": ["HSE06 relaxation and search for lower electronic states in the DFT code, 4 runs (169 atoms): 28 to 100 s each on one H100."]}